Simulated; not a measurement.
{"material": "R-3 CaSnO₃(01-12) on F-43m GaP(110)", "family": "junctions of semiconductors and insulators", "design": {"substrate": "GaP", "film": "CaSnO3 R-3", "fit": 1}, "method": "One abrupt interface between two stoichiometric slabs in vacuum, at 0 K, with the film strained to the substrate. Indices are on the axes of each space group's standard setting. Each crystal was relaxed beforehand in r²SCAN+rVV10 in VASP. The learned potential PET-MAD ranked its faces and endings, and with D3 chose the arrangement, and but for magnetic metals and some other magnets set the film's thinning and inner displacements and each slab's far face, which DFT holds as they are. r²SCAN+rVV10 in our DFT code (PAW, 480 eV, dipole correction) relaxed up to 6 Å on each side of the interface, and the same atoms of each slab alone, for up to three pairs of endings. The values are those of the pair with the highest work of separation less the cost of its two cuts, which is the potential's less what the bare slabs gain in DFT. Band edges are those of the unstrained bulk crystals in HSE06, plus any spin–orbit shift from r²SCAN in VASP, lined up by the atoms' potentials in each slab's middle, and followed to the interface along any field there.", "check_against_measurements": {"summary": "The valence offsets were compared with published measurements on 103 pairs, whatever face was measured, and the conduction offsets on 40, many of them derived from measured gaps. They were 0.91 and 0.93 eV off (root mean square). Half of the valence offsets were within 0.38 eV, but 19 missed by over 1 eV, and the worst by 3.9 eV. Sorted afterwards, those with a face that is said to be made neutral by a partly filled plane, or with a warning of a field, did no better than predicting no change, and those with a gap of over 6 eV were about 1.2 eV off. The work and the dipole are unchecked. About a fifth of the library was added after this comparison: most of its magnets, ordered alloys and semimetals, every crystal of over 24 atoms, and those with Pr, Nd or a noble gas.", "properties": {"valence offset": {"bar": "missed, with a mean error in a change of 0.92 eV, against a bar of 0.35 and 1.76 for predicting no change", "least_change_taken_as_resolved": "0.95 eV"}, "conduction offset": {"bar": "missed, with a mean error in a change of 0.70 eV, against a bar of 0.35 and 1.42 for predicting no change", "least_change_taken_as_resolved": "0.95 eV"}}}, "known_limit": "Our DFT code often warns that a k-mesh, which is shifted off Γ, lacks the crystal's symmetry. For 107 bulk crystals with that warning, the HSE06 gaps were within 0.1 eV of VASP's. Its effect on the slabs is untested.", "warnings": ["Nothing tests how far the two crystals would react in time, or whether this interface could be grown. Other faces, endings or oxygen contents can give very different values."], "caution": "Some of these results are doubtful; see the notes after them.", "substrate": {"formula": "GaP", "space_group": "F-43m", "lattice_lengths_A": [5.434, 5.434, 5.434], "face": "(110)", "cells_in_the_ending": 1, "outer_planes_before_relaxing": "GaP, GaP at 1.9 Å", "on_the_relaxed_bare_face": "each element's outermost atom lies at a depth of 0.0 Å for P and 0.6 Å for Ga", "hse06_gap_eV": 2.21, "r2scan_rvv10_gap_without_spin_orbit_coupling_eV": 1.79, "spin_orbit_coupling_included": true, "bare_ionisation_energy_eV": 5.75, "bare_electron_affinity_eV": 3.54}, "film": {"formula": "CaSnO3", "space_group": "R-3", "lattice_lengths_A": [5.504, 5.504, 15.254], "face": "(01-12)", "cells_in_the_ending": 1, "outer_planes_before_relaxing": "O₂, CaSn at 0.5 Å, O₂ at 1.3 Å, CaSnO at 2.2 Å", "on_the_relaxed_bare_face": "each element's outermost atom lies at a depth of 0.0 Å for O, 0.3 Å for Ca and 0.7 Å for Sn", "note": "The lattice lengths are the unstrained crystal's, and the bare levels the strained film's.", "hse06_gap_eV": 4.8, "r2scan_rvv10_gap_without_spin_orbit_coupling_eV": 3.74, "spin_orbit_coupling_included": true, "bare_ionisation_energy_eV": 6.85, "bare_electron_affinity_eV": 2.05}, "fit": "2 cells of CaSnO₃(01-12) on 3 of GaP(110), with [2-1-10] along [001], in 62.6 Å² and 160 atoms; the film is strained by −1.3% and −3.9% in the plane and +2.6% along its normal", "values": {"valence_offset_eV": -2.95, "conduction_offset_eV": -0.36, "work_of_separation_J_per_m2": 1.25, "shortest_distance_across_A": 1.91, "interface_dipole_eV": -1.85, "alignment": "staggered (type II), with the lower conduction edge in CaSnO₃ and the higher valence edge in GaP"}, "standard_errors": {}, "definitions": {"valence_offset_eV": "The film's valence edge less the substrate's.", "conduction_offset_eV": "The film's conduction edge less the substrate's.", "work_of_separation_J_per_m2": "The energy to part the interface into two relaxed slabs, with the film still strained.", "shortest_distance_across_A": "The shortest distance between an atom of the substrate and one of the film.", "interface_dipole_eV": "How far joining raises the film's levels against the substrate's, from where a common vacuum level puts them."}, "search": ["the learned potential PET-MAD, with D3's dispersion, relaxed 32 placings, and has a work of separation of 1.25 J/m² for this one", "GaP ends, before relaxing and in one cell of its face, in GaP, GaP at 1.9 Å", "CaSnO₃ ends, before relaxing and in one cell of its face, in O₂, CaSn at 0.5 Å, O₂ at 1.3 Å, CaSnO at 2.2 Å"], "other_endings": [], "bonding": "shortest distance across 1.91 Å (O–Ga, the film's atom first); contacts within 1.17 times their covalent radii and 0.7 Å of both atoms' shortest: O–Ga 4.8 per nm² at 1.91–1.96 Å, Sn–P 3.2 per nm² at 2.61–2.75 Å, Ca–P 3.2 per nm² at 2.83–3.13 Å", "structure": {"cell_A": [[0.0, 5.434, 0.0], [-11.528, 0.0, 0.0], [0.0, 0.0, 51.84]], "symbols": "Ga P Ga P Ga P Ga P Ga P Ga P Ga P Ga P Ga P Ga P Ga P Ga P Ga P Ga P Ga P Ga P Ga P Ga P Ga P Ga P Ga P Ga P Ga P Ga P Ga P Ga P Ga P Ga P Ga P Ga P O O Ca Sn O O Sn Ca O O O O Ca Sn O O Sn Ca O O O O Ca Sn O O Sn Ca O O O O Ca Sn O O Sn Ca O O O O Ca Sn O O Sn Ca O O O O Ca Sn O O Sn Ca O O O O Ca Sn O O Sn Ca O O O O Ca Sn O O Sn Ca O O O O Ca Sn O O Sn Ca O O O O Ca Sn O O Sn Ca O O", "substrate_atoms": 60, "positions_from_the_learned_potential_A": [[-5.77, 2.34, 7.17], [-7.69, 1.2, 6.57], [-7.69, 0.0, 8.62], [-5.77, 4.08, 8.71], [-5.76, 2.7, 10.63], [-7.69, 1.34, 10.6], [-7.69, 0.0, 12.53], [-5.76, 4.08, 12.53], [-5.76, 2.72, 14.45], [-7.69, 1.36, 14.45], [-7.69, 0.0, 16.38], [-5.76, 4.08, 16.38], [-5.76, 2.72, 18.3], [-7.69, 1.36, 18.3], [-7.67, 5.38, 20.17], [-5.73, 4.07, 20.22], [-5.81, 2.64, 22.1], [-7.71, 1.33, 22.02], [-7.8, 5.38, 23.88], [-5.86, 3.96, 24.02], [-1.93, 2.34, 7.17], [-3.85, 1.2, 6.57], [-3.84, 0.0, 8.62], [-1.92, 4.08, 8.71], [-1.92, 2.7, 10.63], [-3.84, 1.34, 10.6], [-3.84, 0.0, 12.53], [-1.92, 4.08, 12.53], [-1.92, 2.72, 14.45], [-3.84, 1.36, 14.45], [-3.84, 0.0, 16.38], [-1.92, 4.08, 16.38], [-1.92, 2.72, 18.3], [-3.84, 1.36, 18.3], [-3.82, 0.03, 20.29], [-1.94, 4.05, 20.26], [-1.9, 2.76, 22.29], [-3.84, 1.39, 22.26], [-3.97, 5.3, 24.12], [-1.88, 4.18, 24.2], [-9.61, 2.34, 7.17], [-0.01, 1.2, 6.57], [-0.0, 0.0, 8.62], [-9.61, 4.08, 8.71], [-9.61, 2.7, 10.63], [-0.0, 1.34, 10.6], [0.0, 0.0, 12.53], [-9.61, 4.08, 12.53], [-9.61, 2.72, 14.45], [0.0, 1.36, 14.45], [0.0, 0.0, 16.38], [-9.61, 4.08, 16.38], [-9.61, 2.72, 18.3], [0.0, 1.36, 18.3], [-0.04, 0.01, 20.22], [-9.63, 4.11, 20.13], [-9.58, 2.72, 21.98], [-11.51, 1.41, 22.1], [-11.3, 5.34, 23.86], [-9.55, 3.88, 23.91], [-1.22, 1.87, 45.27], [-4.18, 0.74, 44.93], [-2.1, 5.26, 45.01], [-5.24, 2.4, 44.59], [-3.66, 3.6, 44.14], [-0.48, 4.12, 43.84], [-4.66, 5.18, 43.13], [-2.05, 2.47, 43.0], [-11.34, 1.54, 42.74], [-2.74, 0.34, 42.55], [-4.63, 4.47, 41.18], [-1.83, 3.31, 40.86], [-5.41, 2.41, 40.7], [-2.72, 5.12, 40.6], [-1.19, 0.79, 39.89], [-3.78, 1.27, 39.68], [-2.24, 2.39, 38.97], [-5.33, 5.12, 38.82], [-3.14, 4.19, 38.7], [-0.33, 3.03, 38.4], [-2.21, 1.75, 37.01], [-5.16, 0.59, 36.71], [-2.98, 5.1, 36.6], [-0.3, 2.39, 36.45], [-4.52, 3.51, 35.74], [-1.35, 3.99, 35.53], [-11.34, 5.11, 34.83], [-2.9, 2.4, 34.67], [-0.72, 1.47, 34.56], [-3.66, 0.31, 34.26], [-5.55, 4.46, 32.87], [-2.73, 3.31, 32.57], [-0.55, 2.38, 32.46], [-3.64, 5.11, 32.3], [-2.09, 0.79, 31.59], [-4.69, 1.27, 31.39], [-3.13, 2.4, 30.71], [-0.48, 5.1, 30.52], [-4.06, 4.2, 30.41], [-1.17, 2.99, 30.14], [-3.11, 1.69, 28.85], [-0.17, 0.53, 28.42], [-3.88, 5.16, 28.28], [-1.2, 2.29, 28.19], [-5.34, 3.41, 27.47], [-2.29, 3.9, 27.46], [-0.84, 5.02, 26.62], [-3.68, 2.51, 26.12], [-1.89, 1.28, 26.52], [-4.55, 0.38, 25.91], [-6.99, 1.87, 45.27], [-9.94, 0.74, 44.93], [-7.86, 5.26, 45.01], [-11.0, 2.4, 44.59], [-9.42, 3.6, 44.14], [-6.25, 4.12, 43.84], [-10.42, 5.18, 43.13], [-7.81, 2.47, 43.0], [-5.58, 1.54, 42.74], [-8.5, 0.34, 42.55], [-10.39, 4.47, 41.18], [-7.59, 3.31, 40.86], [-11.18, 2.41, 40.7], [-8.49, 5.12, 40.6], [-6.95, 0.79, 39.89], [-9.55, 1.27, 39.68], [-8.0, 2.39, 38.97], [-11.09, 5.12, 38.82], [-8.91, 4.19, 38.7], [-6.09, 3.03, 38.4], [-7.98, 1.75, 37.01], [-10.92, 0.59, 36.71], [-8.74, 5.1, 36.6], [-6.07, 2.39, 36.45], [-10.29, 3.51, 35.74], [-7.12, 3.99, 35.53], [-5.57, 5.11, 34.83], [-8.66, 2.4, 34.67], [-6.48, 1.47, 34.56], [-9.43, 0.31, 34.26], [-11.31, 4.46, 32.87], [-8.5, 3.31, 32.57], [-6.31, 2.38, 32.46], [-9.4, 5.11, 32.3], [-7.86, 0.79, 31.59], [-10.45, 1.27, 31.39], [-8.92, 2.36, 30.68], [-6.21, 5.13, 30.54], [-9.78, 4.18, 30.38], [-6.98, 3.03, 30.15], [-8.81, 1.65, 28.71], [-6.18, 0.51, 28.25], [-9.6, 4.96, 28.27], [-6.91, 2.37, 28.25], [-11.19, 3.43, 27.34], [-7.95, 3.74, 27.15], [-6.37, 4.91, 26.41], [-9.55, 2.22, 26.19], [-7.69, 0.79, 25.63], [-10.87, 0.49, 25.62]], "relaxed_positions_A": [[-5.77, 2.34, 7.17], [-7.69, 1.2, 6.57], [-7.69, 0.0, 8.62], [-5.77, 4.08, 8.71], [-5.76, 2.7, 10.63], [-7.69, 1.34, 10.6], [-7.69, 0.0, 12.53], [-5.76, 4.08, 12.53], [-5.76, 2.72, 14.45], [-7.69, 1.36, 14.45], [-7.69, 0.0, 16.38], [-5.76, 4.08, 16.38], [-5.76, 2.72, 18.3], [-7.69, 1.36, 18.3], [-7.67, 5.39, 20.17], [-5.73, 4.07, 20.23], [-5.8, 2.64, 22.1], [-7.71, 1.34, 22.03], [-7.8, 5.41, 23.9], [-5.87, 3.96, 24.04], [-1.93, 2.34, 7.17], [-3.85, 1.2, 6.57], [-3.84, 0.0, 8.62], [-1.92, 4.08, 8.71], [-1.92, 2.7, 10.63], [-3.84, 1.34, 10.6], [-3.84, 0.0, 12.53], [-1.92, 4.08, 12.53], [-1.92, 2.72, 14.45], [-3.84, 1.36, 14.45], [-3.84, 0.0, 16.38], [-1.92, 4.08, 16.38], [-1.92, 2.72, 18.3], [-3.84, 1.36, 18.3], [-3.82, 0.03, 20.28], [-1.93, 4.05, 20.28], [-1.9, 2.76, 22.29], [-3.84, 1.38, 22.29], [-3.97, 5.3, 24.14], [-1.87, 4.19, 24.21], [-9.61, 2.34, 7.17], [-0.01, 1.2, 6.57], [-0.0, 0.0, 8.62], [-9.61, 4.08, 8.71], [-9.61, 2.7, 10.63], [-0.0, 1.34, 10.6], [0.0, 0.0, 12.53], [-9.61, 4.08, 12.53], [-9.61, 2.72, 14.45], [0.0, 1.36, 14.45], [0.0, 0.0, 16.38], [-9.61, 4.08, 16.38], [-9.61, 2.72, 18.3], [0.0, 1.36, 18.3], [-0.04, 0.01, 20.22], [-9.62, 4.11, 20.14], [-9.57, 2.73, 21.99], [-11.51, 1.41, 22.11], [-11.29, 5.35, 23.87], [-9.54, 3.88, 23.94], [-1.23, 1.87, 45.28], [-4.18, 0.74, 44.94], [-2.1, 5.27, 45.02], [-5.24, 2.41, 44.59], [-3.66, 3.6, 44.15], [-0.49, 4.12, 43.85], [-4.67, 5.18, 43.13], [-2.05, 2.48, 43.01], [-11.35, 1.54, 42.75], [-2.74, 0.34, 42.56], [-4.63, 4.47, 41.19], [-1.83, 3.31, 40.87], [-5.42, 2.42, 40.71], [-2.73, 5.12, 40.61], [-1.19, 0.8, 39.89], [-3.79, 1.27, 39.69], [-2.24, 2.39, 38.98], [-5.33, 5.12, 38.82], [-3.15, 4.19, 38.71], [-0.33, 3.03, 38.41], [-2.22, 1.75, 37.02], [-5.16, 0.59, 36.72], [-2.98, 5.1, 36.61], [-0.31, 2.39, 36.45], [-4.53, 3.51, 35.74], [-1.36, 3.99, 35.54], [-11.34, 5.11, 34.83], [-2.9, 2.4, 34.68], [-0.72, 1.47, 34.56], [-3.67, 0.32, 34.26], [-5.55, 4.47, 32.87], [-2.74, 3.31, 32.57], [-0.55, 2.38, 32.46], [-3.64, 5.11, 32.31], [-2.1, 0.8, 31.6], [-4.69, 1.27, 31.39], [-3.14, 2.41, 30.71], [-0.48, 5.11, 30.52], [-4.06, 4.2, 30.42], [-1.18, 2.99, 30.15], [-3.11, 1.68, 28.87], [-0.18, 0.53, 28.43], [-3.88, 5.17, 28.28], [-1.21, 2.29, 28.2], [-5.34, 3.41, 27.48], [-2.3, 3.9, 27.48], [-0.85, 5.02, 26.63], [-3.69, 2.51, 26.12], [-1.9, 1.29, 26.53], [-4.55, 0.39, 25.93], [-6.99, 1.87, 45.28], [-9.95, 0.74, 44.94], [-7.87, 5.27, 45.02], [-11.0, 2.41, 44.59], [-9.43, 3.6, 44.15], [-6.25, 4.12, 43.85], [-10.43, 5.18, 43.13], [-7.82, 2.48, 43.01], [-5.58, 1.54, 42.75], [-8.51, 0.34, 42.56], [-10.4, 4.47, 41.19], [-7.6, 3.31, 40.87], [-11.18, 2.42, 40.71], [-8.49, 5.12, 40.61], [-6.95, 0.8, 39.89], [-9.55, 1.27, 39.69], [-8.0, 2.39, 38.98], [-11.09, 5.12, 38.82], [-8.91, 4.19, 38.71], [-6.1, 3.03, 38.41], [-7.98, 1.75, 37.02], [-10.93, 0.59, 36.72], [-8.75, 5.1, 36.61], [-6.07, 2.39, 36.45], [-10.29, 3.51, 35.74], [-7.12, 3.99, 35.54], [-5.58, 5.11, 34.83], [-8.67, 2.4, 34.68], [-6.49, 1.47, 34.56], [-9.43, 0.32, 34.26], [-11.32, 4.47, 32.87], [-8.5, 3.31, 32.57], [-6.32, 2.38, 32.46], [-9.41, 5.11, 32.31], [-7.86, 0.8, 31.6], [-10.46, 1.27, 31.39], [-8.92, 2.37, 30.68], [-6.22, 5.13, 30.53], [-9.78, 4.18, 30.39], [-6.99, 3.03, 30.15], [-8.81, 1.65, 28.72], [-6.19, 0.51, 28.27], [-9.61, 4.96, 28.25], [-6.91, 2.37, 28.25], [-11.19, 3.43, 27.36], [-7.95, 3.74, 27.16], [-6.37, 4.91, 26.42], [-9.55, 2.21, 26.22], [-7.69, 0.81, 25.66], [-10.87, 0.49, 25.65]], "largest_force_eV_per_A": 0.044}, "notes_on_the_results": {"warnings": ["The crystals have begun to react or mix, and the values include that. These atoms have lost at least half of their shortest bonds to their own crystal, and are bonded to the other: 1 O of CaSnO₃ (from Sn to Ga)."]}, "run_times": ["structure search with the learned potential PET-MAD and D3 (160 atoms): 297 s on 16 vCPUs (Intel Xeon).", "r²SCAN+rVV10 potentials and edges of a bulk crystal in our DFT code, 2 runs (2 to 10 atoms): 3 to 6 s each on 16 vCPUs (AMD EPYC).", "HSE06 band edges of a bulk crystal in our DFT code, 2 runs (2 to 10 atoms): 8 to 25 s each on 16 vCPUs (Intel Xeon).", "r²SCAN+rVV10 relaxation of a slab in our DFT code, 3 runs (60 to 160 atoms): 25 to 548 s each on 16 vCPUs (AMD EPYC).", "r²SCAN+rVV10 single point of a slab in our DFT code, 3 runs (60 to 160 atoms): 20 to 125 s each on 16 vCPUs (AMD EPYC, Intel Xeon)."]}